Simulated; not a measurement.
{"series": "Adsorption of AlCl3 on bixbyite In₂O₃(111)", "what_changes": "how the surface is ended", "about": "These values are gathered from the members' own records, and the series may have further members that aren't given here. A pair of members is compared in the methods that have both. The methods disagree on it if two put it in opposite orders, each by more than any stated margin, and it's otherwise too close to tell if one is within that margin. Signs are counted likewise. A percentage is null where the mean size is within the margin. Agreement between methods doesn't show that they're right.", "quantities": [{"quantity": "adsorption energy, in eV", "methods_and_checks": ["Plane-wave PAW DFT, with one adsorbate in a periodic slab's cell. A learned potential proposed the poses, r²SCAN+rVV10 relaxed the best, and the other functionals took its lowest structure, which they relaxed again on metals and left as it was elsewhere, so another form may be lower in them. Each value is for the lowest structure found in which the adsorbate stays whole, counted from the clean slab and the free adsorbate, and is negative for binding. A member that reacted in every start, or in effect in its lowest structure, is missing. Reactions weren't searched for and no barrier was calculated, so a member with no remark on a lower product may be only metastable too. Members can also differ in their cell, as each one's coverage shows, and unlike surfaces in their slab's thickness and in how fully they're ended."], "members": [{"member": "bare bixbyite In₂O₃(111)", "note": "0.6 per nm²; Al bonded to the surface's O at 1.76 Å; counted from the monomer, though its vapour can be largely dimers; its class is unchecked against measurements", "r²SCAN+rVV10": -3.35, "rev-vdW-DF2": -2.88, "RPBE-D3": -2.74, "HSE06-D3": -3.51, "ωB97M-V": -3.45}, {"member": "fluorinated bixbyite In₂O₃(111), with 3.4 bridging F per nm²", "note": "0.6 per nm²; Al bonded to the surface's F at 1.71 Å, with 1 In–F bond of the slab opened; counted from the monomer, though its vapour can be largely dimers; its class is unchecked against measurements", "r²SCAN+rVV10": -2.86, "rev-vdW-DF2": -2.4, "RPBE-D3": -2.15, "HSE06-D3": -2.98, "ωB97M-V": -2.83}, {"member": "fluorinated bixbyite In₂O₃(111), with 10.1 F per nm²", "note": "0.6 per nm²; Al bonded to the surface's F at 1.72 Å, with 1 In–F bond of the slab opened; counted from the monomer, though its vapour can be largely dimers; its class is unchecked against measurements", "r²SCAN+rVV10": -2.88, "rev-vdW-DF2": -2.45, "RPBE-D3": -2.16, "HSE06-D3": -2.89, "ωB97M-V": -2.86}, {"member": "hydroxylated bixbyite In₂O₃(111), with 3.4 bridging OH per nm²", "note": "0.6 per nm²; Al bonded to the surface's O at 1.76 Å, hydrogen-bonded; counted from the monomer, though its vapour can be largely dimers; the search also met a lower product of a reaction, at -3.80 eV in r²SCAN+rVV10; its class is unchecked against measurements", "r²SCAN+rVV10": -3.27, "rev-vdW-DF2": -2.82, "RPBE-D3": -2.66, "HSE06-D3": -3.43, "ωB97M-V": -3.32}], "agreement": {"margin": 0.05, "all methods": {"on_each_member's_sign": {"agree": 4, "disagree": 0}, "on_each_pair's_order": {"agree": 5, "disagree": 0, "too_close_to_tell": 1}}, "rev-vdW-DF2 against r²SCAN+rVV10": {"on_each_member's_sign": {"agree": 4, "disagree": 0}, "on_each_pair's_order": {"agree": 5, "disagree": 0, "too_close_to_tell": 1}, "mean_difference": 0.453, "mean_absolute_difference_as_percent_of_the_mean_size": 14.6, "mean_absolute_difference_in_changes_between_members_as_percent_of_their_mean_size": 7.0}, "RPBE-D3 against r²SCAN+rVV10": {"on_each_member's_sign": {"agree": 4, "disagree": 0}, "on_each_pair's_order": {"agree": 5, "disagree": 0, "too_close_to_tell": 1}, "mean_difference": 0.662, "mean_absolute_difference_as_percent_of_the_mean_size": 21.4, "mean_absolute_difference_in_changes_between_members_as_percent_of_their_mean_size": 23.1}, "HSE06-D3 against r²SCAN+rVV10": {"on_each_member's_sign": {"agree": 4, "disagree": 0}, "on_each_pair's_order": {"agree": 5, "disagree": 0, "too_close_to_tell": 1}, "mean_difference": -0.113, "mean_absolute_difference_as_percent_of_the_mean_size": 3.6, "mean_absolute_difference_in_changes_between_members_as_percent_of_their_mean_size": 26.3}, "ωB97M-V against r²SCAN+rVV10": {"on_each_member's_sign": {"agree": 4, "disagree": 0}, "on_each_pair's_order": {"agree": 5, "disagree": 0, "too_close_to_tell": 1}, "mean_difference": -0.025, "mean_absolute_difference_as_percent_of_the_mean_size": 1.6, "mean_absolute_difference_in_changes_between_members_as_percent_of_their_mean_size": 24.7}}}]}